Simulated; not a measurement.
{"property": "local vibrational modes of a defect", "host": "wurtzite AlN", "formula": "AlN", "defect": "B on a site of Al paired with Ca on a site of Al", "symbol": "B_Al–Ca_Al", "charge": "+1", "space_group_of_the_host": "P6_3mc", "series": ["Local modes of B on a site of Al paired with another defect, in wurtzite AlN", "Local modes of B_Al–Ca_Al in wurtzite AlN, by charge", "Local modes of B_Al–Ca_Al(+1) across hosts"], "method": "Every value is calculated by DFT, and not measured, in the plane-wave PAW program VASP 6.6.1, and is in the meta-GGA r²SCAN unless it's under another method's name. The cell has 72 sites, on the lattice of r²SCAN in our DFT code, with one mean-value k-point, a cutoff of 500 eV and the PAW files Al, B_GW, Ca_sv_GW and N_GW_new. Its charge has a uniform background, and its forces no correction for that. Each run began with a rough one in PBEsol, from neutral atoms, whose mismatch in charge can set off a BRMIX warning there. The form and spin that it starts from were the lowest at this charge in HSE06, in a search of many sites, shapes and spins in our DFT code, on an earlier build, in which this charge is stable for some Fermi levels. That leaves out states whose carrier spreads into the host's bands. Such a search misses a lower form in about 4% of cases. r²SCAN relaxed that start, and moved the light atom (B#1) by ±0.02 Å along three axes. The other force constants began as the perfect supercell's in r²SCAN, with guessed springs for new bonds. Those that a local mode needs were then calculated, by further moves along it, until at least 95% of it lay along calculated moves. That analysis is by our own code. To compare methods, the screened hybrid HSE06 and the GGAs PBEsol and RPBE were each set to relax the defect in that cell, and to move it there along the highest of those modes, up to three (only the highest of a degenerate set), allowing for a small change in their shape. All keep that one lattice. Each method's own would change its values. There is no dispersion term, spin–orbit coupling, temperature or zero-point expansion of the lattice.", "lab_check": "For modes of heavier atoms, r²SCAN passed a check against 45 measured lines in semiconductors, with none in an oxide. It found no mode for one. Its harmonic values of the rest were 2.0% off on average and 9% at worst, and its changes between defects in one host were 8% off, with the right sign in 269 of the 270 that were over 3%. HSE06 was about 2% off, and PBEsol and RPBE 3 to 4% too low. Over both H and heavier atoms, 45 isotope shifts were 4.6% off. Most of the measured lines were read in abstracts, reviews and tables, and no mode in a gap of the host's bands was among them.", "known_error": "In 95 defects in oxides, nitrides and other crystals with wide gaps, a cell of about twice this size changed local modes by 0.5% on average and 2.6% at most, but for one that relaxed otherwise. A 2×2×2 k-mesh changed those of about 120 defects by 0.2% on average and 3% at most. Harder PAW files at 950 eV changed 115 defects' modes by 0.5% on average and 7% at most. Moving every atom changed three defects' by at most 0.2%. A mode near a band's edge can count as local in one cell and not in another, and one can be missed if it's weakly localised, above all in a gap, or if it lies mostly on a displaced neighbour. Under 1,000 cm⁻¹ HSE06's values, which come from its forces, are now and then rough. ", "definitions": "A local mode here lies outside the perfect crystal's phonon bands (over 1% above their top, or in a gap and 2.5% clear of them), and has at least 30% of its kinetic energy on the light atoms and their neighbours. The defect's other atoms may have modes of their own, which are given apart, and only where they were calculated and lie over 2% above the bands. The point group is that of the atoms within about 3 Å of the defect, to 0.05 Å. Modes that it makes degenerate are given as one, at their mean, since the cell's shape and its k-points can split them, and can lower the point group too. Wavenumbers are harmonic unless they're called anharmonic, and are for each element's commonest isotope. Whether a mode shows in infrared absorption or Raman scattering isn't calculated. A light atom's force constants and own wavenumbers are with every other atom held, along its three principal axes, and aren't lines of a spectrum. Its quartiles are those of the wavenumbers among which its kinetic energy along that axis is shared once all atoms move. Inside the host's bands these are rough, since they rest mostly on the perfect crystal's force constants, and are no sharp lines. A small v is a vacancy.", "structure_in_r²SCAN": {"shape": "One B lies 0.63 Å from a 4-fold site of Al, with 3 N at 1.45 to 1.54 Å. One Ca lies on a 4-fold site of Al, with 5 N at 2.18 to 2.89 Å. Those two atoms are 3.15 Å apart.", "point_group": "C1", "atoms_Å": {"B#1": "0.000 0.000 0.000", "N#2": "-0.001 0.208 1.430", "N#3": "-1.352 -0.284 -0.683", "N#4": "1.359 -0.266 -0.680", "Ca#5": "0.067 2.341 2.111", "N#6": "1.923 3.498 1.631", "N#7": "0.010 2.687 -0.755"}, "largest_force_left_eV/Å": 0.003}, "electrons_in_r²SCAN": {"net_spin_μB": 2, "moments_in_the_atoms'_spheres_μB": {"N#6": 0.49, "N#7": 0.57}, "least_gap_within_one_spin_at_the_k_point_eV": 0.4, "energies_of_other_net_spins_above_it_unrelaxed_eV": {"0 μB, with every electron paired (opposed spins weren't tried, and may lie lower)": 0.82, "4 μB": 5.18}}, "top_of_the_host's_phonon_bands_in_r²SCAN": "898 cm⁻¹, from the force constants of a perfect cell of 160 sites. Those lack the long-range field of the longest longitudinal optical waves, which may lie higher, or in a gap. Without that field a gap among the optical bands can also close, and a mode in it then isn't listed.", "local_modes": [{"r²SCAN_wavenumber_cm⁻¹": 1126, "degeneracy": 1, "lies": "25% above the host's phonon bands", "motion": "It mainly stretches N#2–B#1.", "shares_of_its_kinetic_energy": {"B#1": 0.6, "N#2": 0.35}, "moves_for_a_longest_of_1": {"B#1": "0.00 -0.17 -0.99", "N#2": "0.00 0.08 0.68", "N#3": "0.00 0.01 0.10", "N#4": "0.01 0.01 0.10"}, "changes_of_bonds_with_those_moves": {"B#1–N#2": 1.68, "B#1–N#3": -0.52, "B#1–N#4": -0.5}, "direction_of_B#1's_move": "10° from the c axis", "isotopes_in_r²SCAN": [{"change": "¹⁰B in place of ¹¹B at B#1", "wavenumber_cm⁻¹": 1160, "shift_cm⁻¹": 33.5}, {"change": "¹⁵N in place of ¹⁴N at N#2", "wavenumber_cm⁻¹": 1113, "shift_cm⁻¹": -13.0}], "by_method_cm⁻¹": {"r²SCAN": 1126, "HSE06": 1156, "PBEsol": 1109, "RPBE": 1115}, "methods'_range_as_%_of_their_mean": 4.2}, {"r²SCAN_wavenumber_cm⁻¹": 940, "degeneracy": 1, "lies": "5% above the host's phonon bands, but so near them that the longest longitudinal optical waves, which the cell lacks, may reach it", "shares_of_its_kinetic_energy": {"B#1": 0.54, "N#4": 0.1, "N#3": 0.1, "N#2": 0.05}, "moves_for_a_longest_of_1": {"B#1": "-1.00 0.00 0.00", "N#2": "0.27 0.00 0.00", "N#3": "0.36 0.00 0.10", "N#4": "0.37 -0.01 -0.12"}, "changes_of_bonds_with_those_moves": {"B#1–N#3": -1.24, "B#1–N#4": 1.26}, "direction_of_B#1's_move": "90° from the c axis", "isotopes_in_r²SCAN": [{"change": "¹⁰B in place of ¹¹B at B#1", "wavenumber_cm⁻¹": 965, "shift_cm⁻¹": 25.8}], "by_method_cm⁻¹": {"r²SCAN": 940, "HSE06": 972, "PBEsol": 949, "RPBE": 947}, "methods'_range_as_%_of_their_mean": 3.4}], "light_atoms_in_r²SCAN": [{"atom": "B#1", "neighbours_Å": {"N#2": 1.445, "N#3": 1.541, "N#4": 1.543}, "principal_axes": [{"axis": "-0.01 -0.19 -0.98", "force_constant_eV/Å²": 35.6, "own_wavenumber_cm⁻¹": 938, "quartiles_cm⁻¹": [550, 1130, 1130]}, {"axis": "-1.00 0.00 0.01", "force_constant_eV/Å²": 25.4, "own_wavenumber_cm⁻¹": 793, "quartiles_cm⁻¹": [550, 940, 940]}, {"axis": "0.01 -0.98 0.19", "force_constant_eV/Å²": 17.0, "own_wavenumber_cm⁻¹": 649, "quartiles_cm⁻¹": [530, 690, 770]}]}], "bonds_by_method_Å": {"B#1–N#2": {"r²SCAN": 1.445, "HSE06": 1.442, "PBEsol": 1.452, "RPBE": 1.452}}, "host_crystal": {"primitive_cell_Å": ["3.1071 0.0000 0.0000", "-1.5536 2.6908 0.0000", "0.0000 0.0000 4.9789"], "supercell_matrices": {"72 sites": [[-3, -1, -1], [3, 1, -1], [0, -3, 1]]}}, "run_times": ["r²SCAN relaxation, force constants and local modes, in VASP, in the small cell (72 atoms): 2,704 s on 16 vCPUs (AMD EPYC).", "HSE06 relaxation and displacements, in VASP, in the small cell (72 atoms): 2,040 s on 32 vCPUs (AMD EPYC).", "PBEsol relaxation and displacements, in VASP, in the small cell (72 atoms): 403 s on 16 vCPUs (Intel Xeon).", "RPBE relaxation and displacements, in VASP, in the small cell (72 atoms): 1,082 s on 16 vCPUs (AMD EPYC).", "r²SCAN single point at another spin, in VASP, in the small cell, 2 runs (72 atoms): 128 to 181 s each on 16 vCPUs (AMD EPYC, Intel Xeon)."]}